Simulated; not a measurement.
{"material": "Pnnm RuP₂(101) on Fd-3m CoAl₂O₄(100)", "family": "junctions of semiconductors and insulators", "design": {"substrate": "CoAl2O4", "film": "RuP2", "fit": 1}, "method": "One abrupt interface between two stoichiometric slabs in vacuum, at 0 K, with the film strained to the substrate. Indices are on the axes of each space group's standard setting. Each crystal was relaxed beforehand in r²SCAN+rVV10 in VASP. The learned potential PET-MAD ranked its faces and endings, and with D3 chose the arrangement, and but for magnetic metals and some other magnets set the film's thinning and inner displacements and each slab's far face, which DFT holds as they are. r²SCAN+rVV10 in our DFT code (PAW, 480 eV, dipole correction) relaxed up to 6 Å on each side of the interface, and the same atoms of each slab alone, for up to three pairs of endings. The values are those of the pair with the highest work of separation less the cost of its two cuts, which is the potential's less what the bare slabs gain in DFT. Band edges are those of the unstrained bulk crystals in HSE06, plus any spin–orbit shift from r²SCAN in VASP, lined up by the atoms' potentials in each slab's middle, and followed to the interface along any field there.", "check_against_measurements": {"summary": "The valence offsets were compared with published measurements on 103 pairs, whatever face was measured, and the conduction offsets on 40, many of them derived from measured gaps. They were 0.91 and 0.93 eV off (root mean square). Half of the valence offsets were within 0.38 eV, but 19 missed by over 1 eV, and the worst by 3.9 eV. Sorted afterwards, those with a face that is said to be made neutral by a partly filled plane, or with a warning of a field, did no better than predicting no change, and those with a gap of over 6 eV were about 1.2 eV off. The work and the dipole are unchecked. About a fifth of the library was added after this comparison: most of its magnets, ordered alloys and semimetals, every crystal of over 24 atoms, and those with Pr, Nd or a noble gas.", "properties": {"valence offset": {"bar": "missed, with a mean error in a change of 0.92 eV, against a bar of 0.35 and 1.76 for predicting no change", "least_change_taken_as_resolved": "0.95 eV"}, "conduction offset": {"bar": "missed, with a mean error in a change of 0.70 eV, against a bar of 0.35 and 1.42 for predicting no change", "least_change_taken_as_resolved": "0.95 eV"}}}, "known_limit": "Our DFT code often warns that a k-mesh, which is shifted off Γ, lacks the crystal's symmetry. For 107 bulk crystals with that warning, the HSE06 gaps were within 0.1 eV of VASP's. Its effect on the slabs is untested.", "warnings": ["HSE06 can miss a magnet's gap by over 1 eV. It makes those of iron(III)'s and chromium(III)'s oxides too wide, and those of manganese(II)'s compounds too narrow.", "Nothing tests how far the two crystals would react in time, or whether this interface could be grown. Other faces, endings or oxygen contents can give very different values."], "caution": "Some of these results are doubtful; see the notes after them.", "substrate": {"formula": "CoAl2O4", "space_group": "Fd-3m", "lattice_lengths_A": [8.068, 8.068, 8.068], "face": "(100)", "cells_in_the_ending": 1, "outer_planes_before_relaxing": "AlO₂, Co at 1.1 Å, Al₂O₄ at 2.1 Å (the cut goes through a plane of Al₂O₄, and leaves it partly filled, with AlO₂)", "on_the_relaxed_bare_face": "each element's outermost atom lies at a depth of 0.0 Å for O, 0.6 Å for Al and 1.1 Å for Co", "space_group_note": "The group is that without the spins. The cell was relaxed in a magnetic order of lower symmetry.", "hse06_gap_eV": 5.09, "r2scan_rvv10_gap_without_spin_orbit_coupling_eV": 2.26, "spin_orbit_coupling_included": false, "bare_ionisation_energy_eV": 7.89, "bare_electron_affinity_eV": 2.8}, "film": {"formula": "RuP2", "space_group": "Pnnm", "lattice_lengths_A": [5.105, 5.891, 2.889], "face": "(101)", "cells_in_the_ending": 1, "outer_planes_before_relaxing": "P₂, Ru₂ at 0.4 Å, P₂ at 0.8 Å, P₂ at 2.5 Å", "on_the_relaxed_bare_face": "each element's outermost atom lies at a depth of 0.0 Å for P and 0.5 Å for Ru", "note": "The lattice lengths are the unstrained crystal's, and the bare levels the strained film's.", "hse06_gap_eV": 1.05, "r2scan_rvv10_gap_without_spin_orbit_coupling_eV": 0.61, "spin_orbit_coupling_included": true, "bare_ionisation_energy_eV": 5.44, "bare_electron_affinity_eV": 4.4}, "fit": "1 cell of RuP₂(101) on 1 of CoAl₂O₄(100), with [010] along [011], in 32.5 Å² and 117 atoms; the film is strained by −2.7% and −3.2% in the plane and +0.7% along its normal", "values": {"valence_offset_eV": 1.33, "conduction_offset_eV": -2.71, "work_of_separation_J_per_m2": 2.2, "shortest_distance_across_A": 1.64, "interface_dipole_eV": -1.11, "alignment": "straddling (type I), with the lower conduction edge in RuP₂ and the higher valence edge in RuP₂"}, "standard_errors": {}, "definitions": {"valence_offset_eV": "The film's valence edge less the substrate's.", "conduction_offset_eV": "The film's conduction edge less the substrate's.", "work_of_separation_J_per_m2": "The energy to part the interface into two relaxed slabs, with the film still strained.", "shortest_distance_across_A": "The shortest distance between an atom of the substrate and one of the film.", "interface_dipole_eV": "How far joining raises the film's levels against the substrate's, from where a common vacuum level puts them."}, "search": ["the learned potential PET-MAD, with D3's dispersion, relaxed 56 placings of 2 pairs of endings, and has a work of separation of 2.38 J/m² for this one", "CoAl₂O₄ ends, before relaxing and in one cell of its face, in AlO₂, Co at 1.1 Å, Al₂O₄ at 2.1 Å (the cut goes through a plane of Al₂O₄, and leaves it partly filled, with AlO₂)", "RuP₂ ends, before relaxing and in one cell of its face, in P₂, Ru₂ at 0.4 Å, P₂ at 0.8 Å, P₂ at 2.5 Å", "the potential has no spin, and was given Zn in place of Co"], "other_endings": ["in the same DFT with CoAl₂O₄ ending in another arrangement of the same planes, which ranks 0.42 J/m² behind: valence offset +2.42 eV, conduction offset −1.62 eV, dipole −0.02 eV and work of separation 1.77 J/m², with a bare ionisation energy of 7.89 eV for CoAl₂O₄ and P–O nearest across (its joined cell's furthest atom, of P, moved 0.59 Å; less sure, for next to no gap in the joined cell, states deep in a bare slab's gap and a rearranged bare slab)"], "bonding": "shortest distance across 1.64 Å (P–O, the film's atom first); contacts within 1.17 times their covalent radii and 0.7 Å of both atoms' shortest: P–O 3.1 per nm² at 1.64 Å, Ru–O 3.1 per nm² at 2.13 Å, P–Co 3.1 per nm² at 2.38 Å, Ru–Al 3.1 per nm² at 2.54 Å, P–Al 6.1 per nm² at 2.59–2.64 Å", "magnetism": ["bulk CoAl₂O₄ is antiferromagnetic, with 2.6 µB on Co, which came lowest from 2 collinear starts in VASP's r²SCAN before it was relaxed, by 16 meV for each magnetic atom; longer and non-collinear orders weren't tried, and the real crystal's may differ", "in our DFT code's spheres, which differ from VASP's, its magnetic atoms nearest the interface have 2.3 µB on Co, against 2.4 µB on Co at the bare face; inside the slab they have 2.4 µB on Co", "CoAl₂O₄'s cells are counted as magnetic ones, and its slab's moments needn't cancel", "with spins started as in the bulk, the joined cell has 1.8 µB, and its parts 3.0"], "moments_of_the_structures_atoms_bohr_magnetons": [0.12, 0.0, 0.01, 2.35, -0.05, -0.06, -0.0, -0.0, 0.05, 0.07, -2.4, 0.06, 0.05, 0.0, 0.0, -0.06, -0.06, 2.42, -0.06, -0.06, 0.0, 0.0, 0.06, 0.06, -2.42, 0.06, 0.06, -0.0, 0.0, -0.06, -0.06, 2.43, -0.06, -0.06, -0.0, -0.0, 0.06, 0.06, -2.44, 0.06, 0.06, -0.0, -0.0, -0.06, -0.06, 2.44, -0.07, -0.07, 0.0, 0.0, 0.06, 0.06, -2.47, 0.06, 0.06, -0.0, -0.0, -0.06, -0.11, 2.28, -0.02, -0.01, 0.01, 0.0, 0.0, 0.0, 0.0, 0.0, 0.0, 0.0, 0.0, 0.0, 0.0, 0.0, 0.0, 0.0, 0.0, 0.0, 0.0, 0.0, 0.0, 0.0, 0.0, 0.0, -0.0, 0.0, 0.0, 0.0, -0.0, -0.0, -0.0, 0.0, -0.0, 0.0, 0.0, -0.0, -0.0, 0.0, 0.0, -0.0, 0.0, -0.0, -0.0, -0.0, -0.0, -0.0, -0.0, -0.01, -0.02, -0.03, 0.0, -0.02, -0.01, -0.08, -0.08, -0.03, -0.0], "structure": {"cell_A": [[5.705, 0.0, 0.0], [0.0, 5.705, 0.0], [0.0, 0.0, 56.0]], "symbols": "O Al O Co O O Al Al O O Co O O Al Al O O Co O O Al Al O O Co O O Al Al O O Co O O Al Al O O Co O O Al Al O O Co O O Al Al O O Co O O Al Al O O Co O Al O P P Ru Ru P P P P Ru Ru P P P P Ru Ru P P P P Ru Ru P P P P Ru Ru P P P P Ru Ru P P P P Ru Ru P P P P Ru Ru P P P P Ru Ru P P", "substrate_atoms": 63, "positions_from_the_learned_potential_A": [[1.22, 5.29, 7.53], [5.59, 4.46, 8.11], [4.21, 3.5, 8.02], [2.37, 5.66, 8.92], [0.08, 4.18, 9.88], [5.66, 1.71, 9.83], [1.32, 2.84, 10.17], [4.19, 2.88, 9.74], [2.76, 1.58, 9.95], [2.74, 4.11, 10.11], [5.69, 0.15, 10.95], [4.08, 2.84, 11.81], [1.58, 2.82, 11.96], [2.86, 4.28, 11.97], [2.87, 1.42, 11.97], [1.58, 0.01, 12.08], [4.12, 0.0, 12.07], [5.63, 2.85, 12.99], [2.85, 1.26, 13.87], [2.85, 4.44, 13.87], [4.28, 5.7, 13.98], [1.43, 5.7, 13.98], [0.0, 4.44, 14.1], [0.0, 1.26, 14.1], [2.85, 2.85, 14.99], [1.26, 5.7, 15.88], [4.44, 5.7, 15.88], [-0.0, 1.43, 16.0], [-0.0, 4.28, 16.0], [4.44, 2.85, 16.12], [1.26, 2.85, 16.12], [2.85, 5.7, 17.01], [5.7, 4.12, 17.9], [5.7, 1.59, 17.9], [1.43, 2.85, 18.02], [4.28, 2.85, 18.02], [2.85, 1.59, 18.13], [2.85, 4.12, 18.13], [-0.0, 5.7, 19.03], [4.12, 2.85, 19.92], [1.59, 2.85, 19.92], [2.85, 4.28, 20.03], [2.85, 1.43, 20.03], [1.59, 5.7, 20.15], [4.12, 5.7, 20.15], [0.0, 2.87, 21.06], [2.85, 1.26, 21.92], [2.85, 4.44, 21.93], [4.27, 0.01, 22.06], [1.43, 5.7, 22.04], [5.69, 4.47, 22.17], [0.0, 1.26, 22.15], [2.78, 2.84, 23.04], [1.31, 0.02, 23.98], [4.41, 0.03, 23.95], [0.08, 1.47, 24.02], [0.03, 4.31, 24.11], [4.37, 2.8, 24.18], [1.19, 2.91, 24.05], [2.89, 5.4, 25.11], [0.01, 1.55, 25.93], [4.38, 2.85, 25.97], [5.33, 4.33, 25.94], [3.78, 0.12, 48.47], [5.17, 2.97, 48.47], [0.15, 5.07, 47.98], [3.1, 2.22, 47.98], [2.32, 4.36, 47.86], [0.93, 1.5, 47.86], [3.76, 1.52, 45.98], [5.19, 4.36, 45.98], [0.2, 0.82, 45.54], [3.04, 3.67, 45.54], [2.33, 0.11, 45.14], [0.91, 2.96, 45.14], [3.76, 2.92, 43.46], [5.19, 0.05, 43.47], [0.19, 2.22, 43.04], [3.05, 5.07, 43.04], [2.34, 1.52, 42.61], [0.9, 4.38, 42.6], [3.76, 4.31, 40.93], [5.19, 1.44, 40.94], [0.19, 3.6, 40.51], [3.05, 0.75, 40.51], [2.34, 2.9, 40.08], [0.9, 0.06, 40.07], [3.76, 5.69, 38.4], [5.19, 2.82, 38.41], [0.19, 4.98, 37.97], [3.05, 2.13, 37.98], [2.34, 4.29, 37.55], [0.9, 1.44, 37.54], [3.76, 1.37, 35.87], [5.19, 4.21, 35.87], [0.19, 0.66, 35.44], [3.05, 3.52, 35.44], [2.34, 5.67, 35.01], [0.9, 2.83, 35.01], [3.76, 2.75, 33.33], [5.19, 5.59, 33.34], [0.19, 2.05, 32.91], [3.05, 4.9, 32.91], [2.34, 1.35, 32.48], [0.9, 4.21, 32.47], [3.75, 4.14, 30.81], [5.19, 1.26, 30.8], [0.19, 3.44, 30.42], [3.03, 0.57, 30.38], [2.34, 2.74, 29.93], [0.9, 5.59, 29.88], [3.76, 5.59, 28.18], [5.15, 2.64, 28.41], [0.19, 4.78, 27.9], [2.98, 2.02, 27.9], [2.39, 4.22, 27.14], [0.79, 1.27, 27.33]], "relaxed_positions_A": [[1.22, 5.29, 7.53], [5.59, 4.46, 8.11], [4.21, 3.5, 8.02], [2.37, 5.66, 8.92], [0.08, 4.18, 9.88], [5.66, 1.71, 9.83], [1.32, 2.84, 10.17], [4.19, 2.88, 9.74], [2.76, 1.58, 9.95], [2.74, 4.11, 10.11], [5.69, 0.15, 10.95], [4.08, 2.84, 11.81], [1.58, 2.82, 11.96], [2.86, 4.28, 11.97], [2.87, 1.42, 11.97], [1.58, 0.01, 12.08], [4.12, 0.0, 12.07], [5.63, 2.85, 12.99], [2.85, 1.26, 13.87], [2.85, 4.44, 13.87], [4.28, 5.7, 13.98], [1.43, 5.7, 13.98], [0.0, 4.44, 14.1], [0.0, 1.26, 14.1], [2.85, 2.85, 14.99], [1.26, 5.7, 15.88], [4.44, 5.7, 15.88], [0.0, 1.43, 16.0], [0.0, 4.28, 16.0], [4.44, 2.85, 16.12], [1.26, 2.85, 16.12], [2.85, 5.7, 17.01], [5.7, 4.12, 17.9], [5.7, 1.59, 17.9], [1.43, 2.85, 18.02], [4.28, 2.85, 18.02], [2.85, 1.59, 18.13], [2.85, 4.12, 18.13], [0.0, 5.7, 19.03], [4.12, 2.85, 19.92], [1.59, 2.85, 19.92], [2.85, 4.28, 20.03], [2.85, 1.43, 20.03], [1.59, 5.7, 20.15], [4.12, 5.7, 20.15], [0.0, 2.88, 21.07], [2.85, 1.27, 21.92], [2.85, 4.44, 21.93], [4.28, 0.01, 22.06], [1.44, 5.7, 22.05], [5.7, 4.48, 22.18], [0.02, 1.26, 22.15], [2.78, 2.85, 23.06], [1.33, 0.03, 24.0], [4.41, 0.05, 23.94], [0.07, 1.46, 24.03], [0.03, 4.33, 24.11], [4.39, 2.81, 24.16], [1.19, 2.91, 24.04], [2.91, 5.5, 25.19], [-0.03, 1.56, 25.92], [4.37, 2.88, 25.96], [5.29, 4.38, 25.91], [3.79, 0.1, 48.5], [5.18, 2.95, 48.5], [0.15, 5.05, 48.01], [3.1, 2.2, 48.01], [2.32, 4.34, 47.89], [0.94, 1.48, 47.89], [3.76, 1.49, 46.02], [5.19, 4.34, 46.02], [0.2, 0.79, 45.57], [3.05, 3.65, 45.57], [2.33, 0.09, 45.18], [0.91, 2.94, 45.17], [3.76, 2.9, 43.5], [5.19, 0.03, 43.51], [0.2, 2.2, 43.07], [3.05, 5.05, 43.07], [2.34, 1.5, 42.64], [0.91, 4.36, 42.64], [3.76, 4.28, 40.97], [5.19, 1.42, 40.97], [0.2, 3.58, 40.54], [3.05, 0.73, 40.54], [2.34, 2.88, 40.11], [0.91, 0.04, 40.11], [3.76, 5.67, 38.43], [5.19, 2.8, 38.44], [0.2, 4.96, 38.01], [3.05, 2.11, 38.01], [2.34, 4.27, 37.58], [0.91, 1.42, 37.57], [3.76, 1.35, 35.9], [5.19, 4.19, 35.91], [0.2, 0.64, 35.47], [3.05, 3.5, 35.48], [2.34, 5.65, 35.05], [0.91, 2.81, 35.04], [3.76, 2.73, 33.37], [5.19, 5.57, 33.38], [0.2, 2.03, 32.94], [3.05, 4.88, 32.94], [2.34, 1.33, 32.51], [0.91, 4.19, 32.51], [3.76, 4.11, 30.83], [5.19, 1.23, 30.83], [0.19, 3.41, 30.42], [3.04, 0.54, 30.4], [2.35, 2.72, 29.95], [0.92, 5.56, 29.92], [3.75, 5.55, 28.19], [5.11, 2.6, 28.42], [0.19, 4.74, 27.91], [2.95, 1.99, 27.87], [2.39, 4.19, 27.11], [0.75, 1.24, 27.33]], "largest_force_eV_per_A": 0.049}, "notes_on_the_results": {"warnings": ["CoAl₂O₄'s bare levels, and so the dipole, are those of its partly filled plane, and may be far from a real surface's. So may the line-up, where the crystals hardly bond.", "Alone, the slab of RuP₂ has states deep in its gap, as a face that isn't fully reconstructed does. Its bare levels, the dipole and the work may therefore be far from a real surface's, and so may the line-up where the crystals hardly bond.", "The joined cell has next to no gap in r²SCAN, so the offsets depend on how the states there are filled.", "The joined cell has rearranged, moving an atom of O in CoAl₂O₄ by 2.5 Å, and another search could end elsewhere.", "Alone, the slab of CoAl₂O₄ has rearranged, moving an atom of O by 1.2 Å. Its bare levels are that slab's, and the work is measured against it."]}, "run_times": ["structure search with the learned potential PET-MAD and D3 (117 atoms): 252 s on 16 vCPUs (Intel Xeon).", "r²SCAN+rVV10 potentials and edges of a bulk crystal in our DFT code, 2 runs (6 to 14 atoms): 6 to 10 s each on 16 vCPUs (AMD EPYC).", "HSE06 band edges of a bulk crystal in our DFT code, 2 runs (6 to 14 atoms): 5 to 35 s each on 16 vCPUs (AMD EPYC).", "r²SCAN+rVV10 relaxation of a slab in our DFT code, 5 runs (54 to 117 atoms): 81 to 1,659 s each on 16 vCPUs (AMD EPYC, Intel Xeon).", "r²SCAN+rVV10 single point of a slab in our DFT code, 5 runs (54 to 117 atoms): 34 to 484 s each on 16 vCPUs (AMD EPYC, Intel Xeon)."]}